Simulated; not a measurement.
{"series": "Thermal ALD on NbSi₂(10-12) with SiCl4 and then H2", "what_changes": "the metal's precursor", "about": "These values are gathered from the members' own records, and the series may have further members that aren't given here. A pair of members is compared in the methods that have both. The methods disagree on it if two put it in opposite orders, each by more than any stated margin, and it's otherwise too close to tell if one is within that margin. Signs are counted likewise. A percentage is null where the mean size is within the margin. Agreement between methods doesn't show that they're right.", "quantities": [{"quantity": "the lowest temperature at which the precursor by itself goes on depositing its metal, or a carbide, nitride, oxide or phosphide of it, in K", "methods_and_checks": ["Our own mean-field simulations of thermal ALD on one face of the film, every 25 °C from 50 to 650 °C, with rate constants from plane-wave DFT: rev-vdW-DF2's structures and vibrations, and each functional's single points. Doses are 10 Pa of the precursor for 2 s and 100 Pa of each co-reactant for 10 s. optB88-vdW is close kin to rev-vdW-DF2, and RPBE has no dispersion, which can give a molecule a false barrier to landing. The model has only the film's own surface and buries free carbon only where a quantity says so, so it can miss the decomposition that ends a real window. It assumes that by-products never return, so that an uphill cycle can run, that a dose of Si or B limits itself, and that just one layer of a compound film can react in a cycle, and mixes freely. It also assumes that H and a co-reactant's own species don't crowd the precursor's, though in DFT's layers they do. Many windows rest on that, so a note gives rev-vdW-DF2's value with shared crowding where it differs. Each cycle has its own list of steps, whose choice can change a carbon-bearing precursor's growth hundreds of times, and decide whether there is any. A full layer can jam, since a step's products need their whole size in it, which can give a false lack of growth. Growth can be very sensitive to those sizes: making one residue 7% smaller cut one cycle's a hundredfold, and giving fragments that differ only in H their own sizes, in place of one, moved some onsets by over 200 K, in several functionals alike. Growth counts as the film's where it's near its composition, the precursor doesn't go on depositing with its residues, and no one foreign solid stays favoured, with over one atom a nm² of its foreign elements on the face, through all the doses (in unlimited growth, the precursor's) of the last cycle, or of most of the last ones where they swing. One usually is after some dose, so a real film may be impure. Growth doesn't count as self-limited where a longer dose of the precursor, or of a co-reactant with Al or Zn, was found to raise the deposit steeply, to several layers. All four functionals put every checked deposition from a halide, a carbonyl or RuO4 too far uphill, by about half of its enthalpy's mean size, so a lack of growth, or etching, may be false even where they agree. This model missed our pass mark against published processes (70% of each outcome right, and temperatures within 50 K, better than guessing their median and 75% in order). So did an earlier version, whose cases guided its changes. It ran at its own doses, on flat faces, and is fitted to no case, but wasn't built blind to any. Growth counted, self-limited or not, at any temperature that the paper tried, unless one foreign solid stayed favoured. The figures are rev-vdW-DF2's. Its new cases are too few for a pass. Of 6 processes that grew the metal, it grew it in 3, but all of those are just old cases with one more dose. In 6 that grew an oxide or a nitride, it grew no metal, but nothing else either. For 7 precursors, its temperatures of decomposition were a mean 219 K from the published ones (42% of the absolute temperature; +162 K with its sign), or 120 K (23%; +40 K) if their carbon can become graphite, against 85 K for guessing their median. Many of the published ones are only upper bounds, and one is disputed. On the old cases, which are no test of the changes, it grew the metal in 19 of the 24 that did (RPBE in 4, and rev-vdW-DF2 in 2 if every adsorbate crowds every other), and wrongly in 3 of the 11 that didn't. It was off by 78 K (16%; +58 K) in 18 lowest reported temperatures of growth, against 47 K for guessing, and by 267 K (50%; +255 K) in 8 of decomposition, or 126 K (24%; +37 K) with graphite, against 86 K. Temperatures outside 50 to 650 °C count as those ends, and without graphite 9 of the 15 precursors didn't decompose below 650 °C. Most of the processes that grew the metal burn the ligands of Ru, Rh or Ir, and none confirms the model's growth from a chloride, or of a silicide or an aluminide. The model also missed our pass mark on published processes for Co, Cu, Ni, Pt, W and four nitrides, with no silicide or aluminide among them. They were listed beforehand, but the model was then changed after runs on closely related cycles, and a few weren't calculated. In rev-vdW-DF2 it grew the metal in 13 of 15 that did (7 if every adsorbate crowds every other, and 4 in RPBE), though two of those were only a Cu precursor's own decomposition. The count stayed at 13 until more of nitrogen's steps were added, which made it 14, but that came after these results had been seen, so the gain is no test. It grew the metal in just 2 of 12 more that had been set aside as poorer tests. It grew a conducting nitride in 2 of 10 that did, and only from 450 °C. Of 28 that gave an oxide, another nitride or nothing, it wrongly grew the conductor in 11 (4 with that crowding), and nothing in 14. With O₂ or O₃ as the only co-reactant, all 12 processes of Co, Cu, Ni and W really gave oxides, but it gave the metal in 7. It was off by a mean 122 K (23% of the absolute temperature; +89 K with its sign) in 11 lowest reported temperatures of growth, most of all on the nitrides, against 79 K for guessing their median. In 11 temperatures of decomposition, many only bounds and none on Cu or Ni, it was off by 264 K (51%; +264 K), or 135 K (26%; +84 K) with graphite, against 66 K. Those figures count as 650 °C the 2 that didn't grow below that, and the 7 that didn't decompose (1 with graphite)."], "members": [{"member": "Nb(CH3)3Cl2", "note": "No temperature can be given in RPBE. With shared crowding, 573 K. Any metal from the precursor by itself grows at this compound face's rates, though it would soon cover the face, so such growth may be false. The precursor's carbon has no sink in the model's main runs, so any that stays shuts the face, and limits the growth by assumption. A lack of deposition by the precursor alone, or a window's upper end, is therefore no sign that it's stable. In the other limit, if its carbon can also become graphite with no barrier, which may be too easy, the precursor alone first goes on depositing at 300 °C in rev-vdW-DF2. Only bare C atoms and chains become graphite, so any other fragments can jam the face, and delay that by over 100 K. ", "rev-vdW-DF2": 598.0, "r²SCAN+rVV10": 673.0, "optB88-vdW": 623.0}, {"member": "Nb(CH3O)5", "note": "No temperature can be given in rev-vdW-DF2, r²SCAN+rVV10, optB88-vdW and RPBE. The precursor's carbon has no sink in the model's main runs, so any that stays shuts the face, and limits the growth by assumption. A lack of deposition by the precursor alone, or a window's upper end, is therefore no sign that it's stable. In the other limit, if its carbon can also become graphite with no barrier, which may be too easy, the precursor alone still stops up to 650 °C in rev-vdW-DF2. Other residues, or fragments that don't reach bare C, can still shut the face, so that is no sign of stability either. Near or below the simulated amounts of O*, DFT's layers rebuild the face or react, so their saturation is unsure, and a real face may go on reacting."}, {"member": "Nb(N(CH3)2)5", "note": "No temperature can be given in RPBE. With shared crowding, 723 K. Any metal from the precursor by itself grows at this compound face's rates, though it would soon cover the face, so such growth may be false. The precursor's carbon has no sink in the model's main runs, so any that stays shuts the face, and limits the growth by assumption. A lack of deposition by the precursor alone, or a window's upper end, is therefore no sign that it's stable. In the other limit, if its carbon can also become graphite with no barrier, which may be too easy, the precursor alone first goes on depositing at 475 °C in rev-vdW-DF2. Only bare C atoms and chains become graphite, so any other fragments can jam the face, and delay that by over 100 K. Near or below the simulated amounts of NH* and N*, DFT's layers rebuild the face or react, so their saturation is unsure, and a real face may go on reacting.", "rev-vdW-DF2": 748.0, "r²SCAN+rVV10": 698.0, "optB88-vdW": 673.0}, {"member": "NbBr5", "note": "None up to 923 K in rev-vdW-DF2, r²SCAN+rVV10, optB88-vdW and RPBE. NbBr4 leaves as fast as its vapour pressure in the model allows at 50 °C in rev-vdW-DF2; 50 °C in r²SCAN+rVV10; 100 °C in optB88-vdW. That rate is an upper bound, and the pressure can be several powers of ten off, so any etching, onset or end of growth there is unsure. Near or below the simulated amounts of Br*, DFT's layers rebuild the face or react, so their saturation is unsure, and a real face may go on reacting."}, {"member": "NbCl5", "note": "None up to 923 K in rev-vdW-DF2, r²SCAN+rVV10, optB88-vdW and RPBE. NbCl4 leaves as fast as its vapour pressure in the model allows at 50 °C in r²SCAN+rVV10; 100 °C in optB88-vdW. That rate is an upper bound, and the pressure can be several powers of ten off, so any etching, onset or end of growth there is unsure. Near or below the simulated amounts of Cl*, DFT's layers rebuild the face or react, so their saturation is unsure, and a real face may go on reacting."}, {"member": "NbCp(CO)4", "note": "No temperature can be given in rev-vdW-DF2, r²SCAN+rVV10, optB88-vdW and RPBE. The precursor's carbon has no sink in the model's main runs, so any that stays shuts the face, and limits the growth by assumption. A lack of deposition by the precursor alone, or a window's upper end, is therefore no sign that it's stable. In the other limit, if its carbon can also become graphite with no barrier, which may be too easy, the precursor alone first goes on depositing at 650 °C in rev-vdW-DF2. Only bare C atoms and chains become graphite, so any other fragments can jam the face, and delay that by over 100 K. Near or below the simulated amounts of Nb(Cp)*, DFT's layers rebuild the face or react, so their saturation is unsure, and a real face may go on reacting."}, {"member": "NbF5", "note": "None up to 923 K in rev-vdW-DF2, r²SCAN+rVV10, optB88-vdW and RPBE. Near or below the simulated amounts of F*, DFT's layers rebuild the face or react, so their saturation is unsure, and a real face may go on reacting."}, {"member": "NbH3Cp2", "note": "No temperature can be given in rev-vdW-DF2, r²SCAN+rVV10, optB88-vdW and RPBE. The precursor's carbon has no sink in the model's main runs, so any that stays shuts the face, and limits the growth by assumption. A lack of deposition by the precursor alone, or a window's upper end, is therefore no sign that it's stable. In the other limit, if its carbon can also become graphite with no barrier, which may be too easy, the precursor alone first goes on depositing at 625 °C in rev-vdW-DF2. Only bare C atoms and chains become graphite, so any other fragments can jam the face, and delay that by over 100 K. Near or below the simulated amounts of Nb(Cp)*, DFT's layers rebuild the face or react, so their saturation is unsure, and a real face may go on reacting."}, {"member": "NbI5", "note": "None up to 923 K in rev-vdW-DF2, r²SCAN+rVV10, optB88-vdW and RPBE. NbI4 leaves as fast as its vapour pressure in the model allows at 75 °C in rev-vdW-DF2; 75 °C in r²SCAN+rVV10; 125 °C in optB88-vdW. That rate is an upper bound, and the pressure can be several powers of ten off, so any etching, onset or end of growth there is unsure. In rev-vdW-DF2 NbI5's dose is over 10,000 times its vapour pressure at 50 to 75 °C, so it would probably just condense there. The model doesn't let it, so any growth there may be false. Near or below the simulated amounts of I*, DFT's layers rebuild the face or react, so their saturation is unsure, and a real face may go on reacting."}], "agreement": {"margin": 25.0, "all methods": {"on_each_member's_sign": {"agree": 2, "disagree": 0}, "on_each_pair's_order": {"agree": 0, "disagree": 0, "too_close_to_tell": 1}}, "r²SCAN+rVV10 against rev-vdW-DF2": {"on_each_member's_sign": {"agree": 2, "disagree": 0}, "on_each_pair's_order": {"agree": 0, "disagree": 0, "too_close_to_tell": 1}, "mean_difference": 12.5, "mean_absolute_difference_as_percent_of_the_mean_size": 9.3, "mean_absolute_difference_in_changes_between_members_as_percent_of_their_mean_size": 83.3}, "optB88-vdW against rev-vdW-DF2": {"on_each_member's_sign": {"agree": 2, "disagree": 0}, "on_each_pair's_order": {"agree": 1, "disagree": 0}, "mean_difference": -25.0, "mean_absolute_difference_as_percent_of_the_mean_size": 7.4, "mean_absolute_difference_in_changes_between_members_as_percent_of_their_mean_size": 66.7}}}, {"quantity": "the lowest temperature at which one dose of the precursor by itself leaves a C atom a nm² in broken ligands, in K", "methods_and_checks": ["Our own mean-field simulations of thermal ALD on one face of the film, every 25 °C from 50 to 650 °C, with rate constants from plane-wave DFT: rev-vdW-DF2's structures and vibrations, and each functional's single points. Doses are 10 Pa of the precursor for 2 s and 100 Pa of each co-reactant for 10 s. optB88-vdW is close kin to rev-vdW-DF2, and RPBE has no dispersion, which can give a molecule a false barrier to landing. The model has only the film's own surface and buries free carbon only where a quantity says so, so it can miss the decomposition that ends a real window. It assumes that by-products never return, so that an uphill cycle can run, that a dose of Si or B limits itself, and that just one layer of a compound film can react in a cycle, and mixes freely. It also assumes that H and a co-reactant's own species don't crowd the precursor's, though in DFT's layers they do. Many windows rest on that, so a note gives rev-vdW-DF2's value with shared crowding where it differs. Each cycle has its own list of steps, whose choice can change a carbon-bearing precursor's growth hundreds of times, and decide whether there is any. A full layer can jam, since a step's products need their whole size in it, which can give a false lack of growth. Growth can be very sensitive to those sizes: making one residue 7% smaller cut one cycle's a hundredfold, and giving fragments that differ only in H their own sizes, in place of one, moved some onsets by over 200 K, in several functionals alike. Growth counts as the film's where it's near its composition, the precursor doesn't go on depositing with its residues, and no one foreign solid stays favoured, with over one atom a nm² of its foreign elements on the face, through all the doses (in unlimited growth, the precursor's) of the last cycle, or of most of the last ones where they swing. One usually is after some dose, so a real film may be impure. Growth doesn't count as self-limited where a longer dose of the precursor, or of a co-reactant with Al or Zn, was found to raise the deposit steeply, to several layers. All four functionals put every checked deposition from a halide, a carbonyl or RuO4 too far uphill, by about half of its enthalpy's mean size, so a lack of growth, or etching, may be false even where they agree. This model missed our pass mark against published processes (70% of each outcome right, and temperatures within 50 K, better than guessing their median and 75% in order). So did an earlier version, whose cases guided its changes. It ran at its own doses, on flat faces, and is fitted to no case, but wasn't built blind to any. Growth counted, self-limited or not, at any temperature that the paper tried, unless one foreign solid stayed favoured. The figures are rev-vdW-DF2's. Its new cases are too few for a pass. Of 6 processes that grew the metal, it grew it in 3, but all of those are just old cases with one more dose. In 6 that grew an oxide or a nitride, it grew no metal, but nothing else either. For 7 precursors, its temperatures of decomposition were a mean 219 K from the published ones (42% of the absolute temperature; +162 K with its sign), or 120 K (23%; +40 K) if their carbon can become graphite, against 85 K for guessing their median. Many of the published ones are only upper bounds, and one is disputed. On the old cases, which are no test of the changes, it grew the metal in 19 of the 24 that did (RPBE in 4, and rev-vdW-DF2 in 2 if every adsorbate crowds every other), and wrongly in 3 of the 11 that didn't. It was off by 78 K (16%; +58 K) in 18 lowest reported temperatures of growth, against 47 K for guessing, and by 267 K (50%; +255 K) in 8 of decomposition, or 126 K (24%; +37 K) with graphite, against 86 K. Temperatures outside 50 to 650 °C count as those ends, and without graphite 9 of the 15 precursors didn't decompose below 650 °C. Most of the processes that grew the metal burn the ligands of Ru, Rh or Ir, and none confirms the model's growth from a chloride, or of a silicide or an aluminide. The model also missed our pass mark on published processes for Co, Cu, Ni, Pt, W and four nitrides, with no silicide or aluminide among them. They were listed beforehand, but the model was then changed after runs on closely related cycles, and a few weren't calculated. In rev-vdW-DF2 it grew the metal in 13 of 15 that did (7 if every adsorbate crowds every other, and 4 in RPBE), though two of those were only a Cu precursor's own decomposition. The count stayed at 13 until more of nitrogen's steps were added, which made it 14, but that came after these results had been seen, so the gain is no test. It grew the metal in just 2 of 12 more that had been set aside as poorer tests. It grew a conducting nitride in 2 of 10 that did, and only from 450 °C. Of 28 that gave an oxide, another nitride or nothing, it wrongly grew the conductor in 11 (4 with that crowding), and nothing in 14. With O₂ or O₃ as the only co-reactant, all 12 processes of Co, Cu, Ni and W really gave oxides, but it gave the metal in 7. It was off by a mean 122 K (23% of the absolute temperature; +89 K with its sign) in 11 lowest reported temperatures of growth, most of all on the nitrides, against 79 K for guessing their median. In 11 temperatures of decomposition, many only bounds and none on Cu or Ni, it was off by 264 K (51%; +264 K), or 135 K (26%; +84 K) with graphite, against 66 K. Those figures count as 650 °C the 2 that didn't grow below that, and the 7 that didn't decompose (1 with graphite)."], "members": [{"member": "Nb(CH3)3Cl2", "note": "None up to 923 K in RPBE. Perhaps lower in rev-vdW-DF2, r²SCAN+rVV10 and optB88-vdW. With shared crowding, 398 K. Any metal from the precursor by itself grows at this compound face's rates, though it would soon cover the face, so such growth may be false. The precursor's carbon has no sink in the model's main runs, so any that stays shuts the face, and limits the growth by assumption. A lack of deposition by the precursor alone, or a window's upper end, is therefore no sign that it's stable. In the other limit, if its carbon can also become graphite with no barrier, which may be too easy, the precursor alone first goes on depositing at 300 °C in rev-vdW-DF2. Only bare C atoms and chains become graphite, so any other fragments can jam the face, and delay that by over 100 K. ", "rev-vdW-DF2": 323.0, "r²SCAN+rVV10": 323.0, "optB88-vdW": 323.0}, {"member": "Nb(CH3O)5", "note": "None up to 923 K in RPBE. With shared crowding, 473 K. The precursor's carbon has no sink in the model's main runs, so any that stays shuts the face, and limits the growth by assumption. A lack of deposition by the precursor alone, or a window's upper end, is therefore no sign that it's stable. In the other limit, if its carbon can also become graphite with no barrier, which may be too easy, the precursor alone still stops up to 650 °C in rev-vdW-DF2. Other residues, or fragments that don't reach bare C, can still shut the face, so that is no sign of stability either. Near or below the simulated amounts of O*, DFT's layers rebuild the face or react, so their saturation is unsure, and a real face may go on reacting.", "rev-vdW-DF2": 348.0, "r²SCAN+rVV10": 423.0, "optB88-vdW": 348.0}, {"member": "Nb(N(CH3)2)5", "note": "None up to 923 K in RPBE. Perhaps lower in rev-vdW-DF2, r²SCAN+rVV10 and optB88-vdW. Any metal from the precursor by itself grows at this compound face's rates, though it would soon cover the face, so such growth may be false. The precursor's carbon has no sink in the model's main runs, so any that stays shuts the face, and limits the growth by assumption. A lack of deposition by the precursor alone, or a window's upper end, is therefore no sign that it's stable. In the other limit, if its carbon can also become graphite with no barrier, which may be too easy, the precursor alone first goes on depositing at 475 °C in rev-vdW-DF2. Only bare C atoms and chains become graphite, so any other fragments can jam the face, and delay that by over 100 K. Near or below the simulated amounts of NH* and N*, DFT's layers rebuild the face or react, so their saturation is unsure, and a real face may go on reacting.", "rev-vdW-DF2": 323.0, "r²SCAN+rVV10": 323.0, "optB88-vdW": 323.0}, {"member": "NbCp(CO)4", "note": "None up to 923 K in RPBE. With shared crowding, 573 K. The precursor's carbon has no sink in the model's main runs, so any that stays shuts the face, and limits the growth by assumption. A lack of deposition by the precursor alone, or a window's upper end, is therefore no sign that it's stable. In the other limit, if its carbon can also become graphite with no barrier, which may be too easy, the precursor alone first goes on depositing at 650 °C in rev-vdW-DF2. Only bare C atoms and chains become graphite, so any other fragments can jam the face, and delay that by over 100 K. Near or below the simulated amounts of Nb(Cp)*, DFT's layers rebuild the face or react, so their saturation is unsure, and a real face may go on reacting.", "rev-vdW-DF2": 498.0, "r²SCAN+rVV10": 548.0, "optB88-vdW": 548.0}, {"member": "NbH3Cp2", "note": "None up to 923 K in RPBE. Perhaps lower in rev-vdW-DF2, r²SCAN+rVV10 and optB88-vdW. With shared crowding, 473 K. The precursor's carbon has no sink in the model's main runs, so any that stays shuts the face, and limits the growth by assumption. A lack of deposition by the precursor alone, or a window's upper end, is therefore no sign that it's stable. In the other limit, if its carbon can also become graphite with no barrier, which may be too easy, the precursor alone first goes on depositing at 625 °C in rev-vdW-DF2. Only bare C atoms and chains become graphite, so any other fragments can jam the face, and delay that by over 100 K. Near or below the simulated amounts of Nb(Cp)*, DFT's layers rebuild the face or react, so their saturation is unsure, and a real face may go on reacting.", "rev-vdW-DF2": 323.0, "r²SCAN+rVV10": 323.0, "optB88-vdW": 323.0}], "agreement": {"margin": 25.0, "all methods": {"on_each_member's_sign": {"agree": 5, "disagree": 0}, "on_each_pair's_order": {"agree": 4, "disagree": 0, "too_close_to_tell": 6}}, "r²SCAN+rVV10 against rev-vdW-DF2": {"on_each_member's_sign": {"agree": 5, "disagree": 0}, "on_each_pair's_order": {"agree": 4, "disagree": 0, "too_close_to_tell": 6}, "mean_difference": 25.0, "mean_absolute_difference_as_percent_of_the_mean_size": 6.9, "mean_absolute_difference_in_changes_between_members_as_percent_of_their_mean_size": 53.3}, "optB88-vdW against rev-vdW-DF2": {"on_each_member's_sign": {"agree": 5, "disagree": 0}, "on_each_pair's_order": {"agree": 4, "disagree": 0, "too_close_to_tell": 6}, "mean_difference": 10.0, "mean_absolute_difference_as_percent_of_the_mean_size": 2.8, "mean_absolute_difference_in_changes_between_members_as_percent_of_their_mean_size": 26.7}}}, {"quantity": "the lowest temperature at which the precursor by itself goes on depositing if its carbon can also become graphite with no barrier, in K", "methods_and_checks": ["Our own mean-field simulations of thermal ALD on one face of the film, every 25 °C from 50 to 650 °C, with rate constants from plane-wave DFT: rev-vdW-DF2's structures and vibrations, and each functional's single points. Doses are 10 Pa of the precursor for 2 s and 100 Pa of each co-reactant for 10 s. optB88-vdW is close kin to rev-vdW-DF2, and RPBE has no dispersion, which can give a molecule a false barrier to landing. The model has only the film's own surface and buries free carbon only where a quantity says so, so it can miss the decomposition that ends a real window. It assumes that by-products never return, so that an uphill cycle can run, that a dose of Si or B limits itself, and that just one layer of a compound film can react in a cycle, and mixes freely. It also assumes that H and a co-reactant's own species don't crowd the precursor's, though in DFT's layers they do. Many windows rest on that, so a note gives rev-vdW-DF2's value with shared crowding where it differs. Each cycle has its own list of steps, whose choice can change a carbon-bearing precursor's growth hundreds of times, and decide whether there is any. A full layer can jam, since a step's products need their whole size in it, which can give a false lack of growth. Growth can be very sensitive to those sizes: making one residue 7% smaller cut one cycle's a hundredfold, and giving fragments that differ only in H their own sizes, in place of one, moved some onsets by over 200 K, in several functionals alike. Growth counts as the film's where it's near its composition, the precursor doesn't go on depositing with its residues, and no one foreign solid stays favoured, with over one atom a nm² of its foreign elements on the face, through all the doses (in unlimited growth, the precursor's) of the last cycle, or of most of the last ones where they swing. One usually is after some dose, so a real film may be impure. Growth doesn't count as self-limited where a longer dose of the precursor, or of a co-reactant with Al or Zn, was found to raise the deposit steeply, to several layers. All four functionals put every checked deposition from a halide, a carbonyl or RuO4 too far uphill, by about half of its enthalpy's mean size, so a lack of growth, or etching, may be false even where they agree. This model missed our pass mark against published processes (70% of each outcome right, and temperatures within 50 K, better than guessing their median and 75% in order). So did an earlier version, whose cases guided its changes. It ran at its own doses, on flat faces, and is fitted to no case, but wasn't built blind to any. Growth counted, self-limited or not, at any temperature that the paper tried, unless one foreign solid stayed favoured. The figures are rev-vdW-DF2's. Its new cases are too few for a pass. Of 6 processes that grew the metal, it grew it in 3, but all of those are just old cases with one more dose. In 6 that grew an oxide or a nitride, it grew no metal, but nothing else either. For 7 precursors, its temperatures of decomposition were a mean 219 K from the published ones (42% of the absolute temperature; +162 K with its sign), or 120 K (23%; +40 K) if their carbon can become graphite, against 85 K for guessing their median. Many of the published ones are only upper bounds, and one is disputed. On the old cases, which are no test of the changes, it grew the metal in 19 of the 24 that did (RPBE in 4, and rev-vdW-DF2 in 2 if every adsorbate crowds every other), and wrongly in 3 of the 11 that didn't. It was off by 78 K (16%; +58 K) in 18 lowest reported temperatures of growth, against 47 K for guessing, and by 267 K (50%; +255 K) in 8 of decomposition, or 126 K (24%; +37 K) with graphite, against 86 K. Temperatures outside 50 to 650 °C count as those ends, and without graphite 9 of the 15 precursors didn't decompose below 650 °C. Most of the processes that grew the metal burn the ligands of Ru, Rh or Ir, and none confirms the model's growth from a chloride, or of a silicide or an aluminide. The model also missed our pass mark on published processes for Co, Cu, Ni, Pt, W and four nitrides, with no silicide or aluminide among them. They were listed beforehand, but the model was then changed after runs on closely related cycles, and a few weren't calculated. In rev-vdW-DF2 it grew the metal in 13 of 15 that did (7 if every adsorbate crowds every other, and 4 in RPBE), though two of those were only a Cu precursor's own decomposition. The count stayed at 13 until more of nitrogen's steps were added, which made it 14, but that came after these results had been seen, so the gain is no test. It grew the metal in just 2 of 12 more that had been set aside as poorer tests. It grew a conducting nitride in 2 of 10 that did, and only from 450 °C. Of 28 that gave an oxide, another nitride or nothing, it wrongly grew the conductor in 11 (4 with that crowding), and nothing in 14. With O₂ or O₃ as the only co-reactant, all 12 processes of Co, Cu, Ni and W really gave oxides, but it gave the metal in 7. It was off by a mean 122 K (23% of the absolute temperature; +89 K with its sign) in 11 lowest reported temperatures of growth, most of all on the nitrides, against 79 K for guessing their median. In 11 temperatures of decomposition, many only bounds and none on Cu or Ni, it was off by 264 K (51%; +264 K), or 135 K (26%; +84 K) with graphite, against 66 K. Those figures count as 650 °C the 2 that didn't grow below that, and the 7 that didn't decompose (1 with graphite)."], "members": [{"member": "Nb(CH3)3Cl2", "note": "No temperature can be given in RPBE. Any metal from the precursor by itself grows at this compound face's rates, though it would soon cover the face, so such growth may be false. The precursor's carbon has no sink in the model's main runs, so any that stays shuts the face, and limits the growth by assumption. A lack of deposition by the precursor alone, or a window's upper end, is therefore no sign that it's stable. In the other limit, if its carbon can also become graphite with no barrier, which may be too easy, the precursor alone first goes on depositing at 300 °C in rev-vdW-DF2. Only bare C atoms and chains become graphite, so any other fragments can jam the face, and delay that by over 100 K. ", "rev-vdW-DF2": 573.0, "r²SCAN+rVV10": 648.0, "optB88-vdW": 598.0}, {"member": "Nb(CH3O)5", "note": "No temperature can be given in rev-vdW-DF2, r²SCAN+rVV10, optB88-vdW and RPBE. The precursor's carbon has no sink in the model's main runs, so any that stays shuts the face, and limits the growth by assumption. A lack of deposition by the precursor alone, or a window's upper end, is therefore no sign that it's stable. In the other limit, if its carbon can also become graphite with no barrier, which may be too easy, the precursor alone still stops up to 650 °C in rev-vdW-DF2. Other residues, or fragments that don't reach bare C, can still shut the face, so that is no sign of stability either. Near or below the simulated amounts of O*, DFT's layers rebuild the face or react, so their saturation is unsure, and a real face may go on reacting."}, {"member": "Nb(N(CH3)2)5", "note": "No temperature can be given in RPBE. Any metal from the precursor by itself grows at this compound face's rates, though it would soon cover the face, so such growth may be false. The precursor's carbon has no sink in the model's main runs, so any that stays shuts the face, and limits the growth by assumption. A lack of deposition by the precursor alone, or a window's upper end, is therefore no sign that it's stable. In the other limit, if its carbon can also become graphite with no barrier, which may be too easy, the precursor alone first goes on depositing at 475 °C in rev-vdW-DF2. Only bare C atoms and chains become graphite, so any other fragments can jam the face, and delay that by over 100 K. Near or below the simulated amounts of NH* and N*, DFT's layers rebuild the face or react, so their saturation is unsure, and a real face may go on reacting.", "rev-vdW-DF2": 748.0, "r²SCAN+rVV10": 673.0, "optB88-vdW": 673.0}, {"member": "NbCp(CO)4", "note": "No temperature can be given in r²SCAN+rVV10 and RPBE. The precursor's carbon has no sink in the model's main runs, so any that stays shuts the face, and limits the growth by assumption. A lack of deposition by the precursor alone, or a window's upper end, is therefore no sign that it's stable. In the other limit, if its carbon can also become graphite with no barrier, which may be too easy, the precursor alone first goes on depositing at 650 °C in rev-vdW-DF2. Only bare C atoms and chains become graphite, so any other fragments can jam the face, and delay that by over 100 K. Near or below the simulated amounts of Nb(Cp)*, DFT's layers rebuild the face or react, so their saturation is unsure, and a real face may go on reacting.", "rev-vdW-DF2": 923.0, "optB88-vdW": 898.0}, {"member": "NbH3Cp2", "note": "No temperature can be given in r²SCAN+rVV10 and RPBE. The precursor's carbon has no sink in the model's main runs, so any that stays shuts the face, and limits the growth by assumption. A lack of deposition by the precursor alone, or a window's upper end, is therefore no sign that it's stable. In the other limit, if its carbon can also become graphite with no barrier, which may be too easy, the precursor alone first goes on depositing at 625 °C in rev-vdW-DF2. Only bare C atoms and chains become graphite, so any other fragments can jam the face, and delay that by over 100 K. Near or below the simulated amounts of Nb(Cp)*, DFT's layers rebuild the face or react, so their saturation is unsure, and a real face may go on reacting.", "rev-vdW-DF2": 898.0, "optB88-vdW": 898.0}], "agreement": {"margin": 25.0, "all methods": {"on_each_member's_sign": {"agree": 4, "disagree": 0}, "on_each_pair's_order": {"agree": 4, "disagree": 0, "too_close_to_tell": 2}}, "optB88-vdW against rev-vdW-DF2": {"on_each_member's_sign": {"agree": 4, "disagree": 0}, "on_each_pair's_order": {"agree": 5, "disagree": 0, "too_close_to_tell": 1}, "mean_difference": -18.8, "mean_absolute_difference_as_percent_of_the_mean_size": 4.0, "mean_absolute_difference_in_changes_between_members_as_percent_of_their_mean_size": 27.1}, "r²SCAN+rVV10 against rev-vdW-DF2": {"on_each_member's_sign": {"agree": 2, "disagree": 0}, "on_each_pair's_order": {"agree": 0, "disagree": 0, "too_close_to_tell": 1}, "mean_difference": 0.0, "mean_absolute_difference_as_percent_of_the_mean_size": 11.4, "mean_absolute_difference_in_changes_between_members_as_percent_of_their_mean_size": 85.7}}}, {"quantity": "the width of the film's window of self-limited growth up to 400 °C, in K (25 for each temperature in it)", "methods_and_checks": ["Our own mean-field simulations of thermal ALD on one face of the film, every 25 °C from 50 to 650 °C, with rate constants from plane-wave DFT: rev-vdW-DF2's structures and vibrations, and each functional's single points. Doses are 10 Pa of the precursor for 2 s and 100 Pa of each co-reactant for 10 s. optB88-vdW is close kin to rev-vdW-DF2, and RPBE has no dispersion, which can give a molecule a false barrier to landing. The model has only the film's own surface and buries free carbon only where a quantity says so, so it can miss the decomposition that ends a real window. It assumes that by-products never return, so that an uphill cycle can run, that a dose of Si or B limits itself, and that just one layer of a compound film can react in a cycle, and mixes freely. It also assumes that H and a co-reactant's own species don't crowd the precursor's, though in DFT's layers they do. Many windows rest on that, so a note gives rev-vdW-DF2's value with shared crowding where it differs. Each cycle has its own list of steps, whose choice can change a carbon-bearing precursor's growth hundreds of times, and decide whether there is any. A full layer can jam, since a step's products need their whole size in it, which can give a false lack of growth. Growth can be very sensitive to those sizes: making one residue 7% smaller cut one cycle's a hundredfold, and giving fragments that differ only in H their own sizes, in place of one, moved some onsets by over 200 K, in several functionals alike. Growth counts as the film's where it's near its composition, the precursor doesn't go on depositing with its residues, and no one foreign solid stays favoured, with over one atom a nm² of its foreign elements on the face, through all the doses (in unlimited growth, the precursor's) of the last cycle, or of most of the last ones where they swing. One usually is after some dose, so a real film may be impure. Growth doesn't count as self-limited where a longer dose of the precursor, or of a co-reactant with Al or Zn, was found to raise the deposit steeply, to several layers. All four functionals put every checked deposition from a halide, a carbonyl or RuO4 too far uphill, by about half of its enthalpy's mean size, so a lack of growth, or etching, may be false even where they agree. This model missed our pass mark against published processes (70% of each outcome right, and temperatures within 50 K, better than guessing their median and 75% in order). So did an earlier version, whose cases guided its changes. It ran at its own doses, on flat faces, and is fitted to no case, but wasn't built blind to any. Growth counted, self-limited or not, at any temperature that the paper tried, unless one foreign solid stayed favoured. The figures are rev-vdW-DF2's. Its new cases are too few for a pass. Of 6 processes that grew the metal, it grew it in 3, but all of those are just old cases with one more dose. In 6 that grew an oxide or a nitride, it grew no metal, but nothing else either. For 7 precursors, its temperatures of decomposition were a mean 219 K from the published ones (42% of the absolute temperature; +162 K with its sign), or 120 K (23%; +40 K) if their carbon can become graphite, against 85 K for guessing their median. Many of the published ones are only upper bounds, and one is disputed. On the old cases, which are no test of the changes, it grew the metal in 19 of the 24 that did (RPBE in 4, and rev-vdW-DF2 in 2 if every adsorbate crowds every other), and wrongly in 3 of the 11 that didn't. It was off by 78 K (16%; +58 K) in 18 lowest reported temperatures of growth, against 47 K for guessing, and by 267 K (50%; +255 K) in 8 of decomposition, or 126 K (24%; +37 K) with graphite, against 86 K. Temperatures outside 50 to 650 °C count as those ends, and without graphite 9 of the 15 precursors didn't decompose below 650 °C. Most of the processes that grew the metal burn the ligands of Ru, Rh or Ir, and none confirms the model's growth from a chloride, or of a silicide or an aluminide. The model also missed our pass mark on published processes for Co, Cu, Ni, Pt, W and four nitrides, with no silicide or aluminide among them. They were listed beforehand, but the model was then changed after runs on closely related cycles, and a few weren't calculated. In rev-vdW-DF2 it grew the metal in 13 of 15 that did (7 if every adsorbate crowds every other, and 4 in RPBE), though two of those were only a Cu precursor's own decomposition. The count stayed at 13 until more of nitrogen's steps were added, which made it 14, but that came after these results had been seen, so the gain is no test. It grew the metal in just 2 of 12 more that had been set aside as poorer tests. It grew a conducting nitride in 2 of 10 that did, and only from 450 °C. Of 28 that gave an oxide, another nitride or nothing, it wrongly grew the conductor in 11 (4 with that crowding), and nothing in 14. With O₂ or O₃ as the only co-reactant, all 12 processes of Co, Cu, Ni and W really gave oxides, but it gave the metal in 7. It was off by a mean 122 K (23% of the absolute temperature; +89 K with its sign) in 11 lowest reported temperatures of growth, most of all on the nitrides, against 79 K for guessing their median. In 11 temperatures of decomposition, many only bounds and none on Cu or Ni, it was off by 264 K (51%; +264 K), or 135 K (26%; +84 K) with graphite, against 66 K. Those figures count as 650 °C the 2 that didn't grow below that, and the 7 that didn't decompose (1 with graphite)."], "members": [{"member": "Nb(CH3)3Cl2", "note": "Any metal from the precursor by itself grows at this compound face's rates, though it would soon cover the face, so such growth may be false. The precursor's carbon has no sink in the model's main runs, so any that stays shuts the face, and limits the growth by assumption. A lack of deposition by the precursor alone, or a window's upper end, is therefore no sign that it's stable. In the other limit, if its carbon can also become graphite with no barrier, which may be too easy, the precursor alone first goes on depositing at 300 °C in rev-vdW-DF2. Only bare C atoms and chains become graphite, so any other fragments can jam the face, and delay that by over 100 K. Up to 400 °C the film is etched as NbCl4 in only some functionals (375 to 400 °C in optB88-vdW), so that may be their error. Near or below the simulated amounts of Si*, DFT's layers rebuild the face or react, so their saturation is unsure, and a real face may go on reacting.", "rev-vdW-DF2": 0.0, "r²SCAN+rVV10": 0.0, "optB88-vdW": 0.0, "RPBE": 0.0}, {"member": "Nb(CH3O)5", "note": "The precursor's carbon has no sink in the model's main runs, so any that stays shuts the face, and limits the growth by assumption. A lack of deposition by the precursor alone, or a window's upper end, is therefore no sign that it's stable. In the other limit, if its carbon can also become graphite with no barrier, which may be too easy, the precursor alone still stops up to 650 °C in rev-vdW-DF2. Other residues, or fragments that don't reach bare C, can still shut the face, so that is no sign of stability either. Near or below the simulated amounts of O* and Si*, DFT's layers rebuild the face or react, so their saturation is unsure, and a real face may go on reacting.", "rev-vdW-DF2": 0.0, "r²SCAN+rVV10": 0.0, "optB88-vdW": 0.0, "RPBE": 0.0}, {"member": "Nb(N(CH3)2)5", "note": "Any metal from the precursor by itself grows at this compound face's rates, though it would soon cover the face, so such growth may be false. The precursor's carbon has no sink in the model's main runs, so any that stays shuts the face, and limits the growth by assumption. A lack of deposition by the precursor alone, or a window's upper end, is therefore no sign that it's stable. In the other limit, if its carbon can also become graphite with no barrier, which may be too easy, the precursor alone first goes on depositing at 475 °C in rev-vdW-DF2. Only bare C atoms and chains become graphite, so any other fragments can jam the face, and delay that by over 100 K. Near or below the simulated amounts of NH*, N* and Si*, DFT's layers rebuild the face or react, so their saturation is unsure, and a real face may go on reacting.", "rev-vdW-DF2": 0.0, "r²SCAN+rVV10": 0.0, "optB88-vdW": 0.0, "RPBE": 0.0}, {"member": "NbBr5", "note": "NbBr4 leaves as fast as its vapour pressure in the model allows at 50 °C in rev-vdW-DF2; 50 °C in r²SCAN+rVV10; 100 to 125 °C in optB88-vdW. That rate is an upper bound, and the pressure can be several powers of ten off, so any etching, onset or end of growth there is unsure. In rev-vdW-DF2 at 200 to 400 °C a dose converts or removes nearly all of the main solid in the one layer within reach, so with a deeper reach it might go on. Near or below the simulated amounts of Br*, DFT's layers rebuild the face or react, so their saturation is unsure, and a real face may go on reacting.", "rev-vdW-DF2": 0.0, "r²SCAN+rVV10": 0.0, "optB88-vdW": 0.0, "RPBE": 0.0}, {"member": "NbCl5", "note": "NbCl4 leaves as fast as its vapour pressure in the model allows at 50 °C in r²SCAN+rVV10; 100 to 125 °C in optB88-vdW. That rate is an upper bound, and the pressure can be several powers of ten off, so any etching, onset or end of growth there is unsure. In rev-vdW-DF2 at 225 to 400 °C a dose converts or removes nearly all of the main solid in the one layer within reach, so with a deeper reach it might go on. Near or below the simulated amounts of Cl* and SiCl*, DFT's layers rebuild the face or react, so their saturation is unsure, and a real face may go on reacting.", "rev-vdW-DF2": 0.0, "r²SCAN+rVV10": 0.0, "optB88-vdW": 0.0, "RPBE": 0.0}, {"member": "NbCp(CO)4", "note": "The precursor's carbon has no sink in the model's main runs, so any that stays shuts the face, and limits the growth by assumption. A lack of deposition by the precursor alone, or a window's upper end, is therefore no sign that it's stable. In the other limit, if its carbon can also become graphite with no barrier, which may be too easy, the precursor alone first goes on depositing at 650 °C in rev-vdW-DF2. Only bare C atoms and chains become graphite, so any other fragments can jam the face, and delay that by over 100 K. Near or below the simulated amounts of Nb(Cp)* and Si*, DFT's layers rebuild the face or react, so their saturation is unsure, and a real face may go on reacting.", "rev-vdW-DF2": 0.0, "r²SCAN+rVV10": 0.0, "optB88-vdW": 0.0, "RPBE": 0.0}, {"member": "NbF5", "note": "Near or below the simulated amounts of F*, DFT's layers rebuild the face or react, so their saturation is unsure, and a real face may go on reacting.", "rev-vdW-DF2": 0.0, "r²SCAN+rVV10": 0.0, "optB88-vdW": 0.0, "RPBE": 0.0}, {"member": "NbH3Cp2", "note": "The precursor's carbon has no sink in the model's main runs, so any that stays shuts the face, and limits the growth by assumption. A lack of deposition by the precursor alone, or a window's upper end, is therefore no sign that it's stable. In the other limit, if its carbon can also become graphite with no barrier, which may be too easy, the precursor alone first goes on depositing at 625 °C in rev-vdW-DF2. Only bare C atoms and chains become graphite, so any other fragments can jam the face, and delay that by over 100 K. Near or below the simulated amounts of Nb(Cp)* and Si*, DFT's layers rebuild the face or react, so their saturation is unsure, and a real face may go on reacting.", "rev-vdW-DF2": 0.0, "r²SCAN+rVV10": 0.0, "optB88-vdW": 0.0, "RPBE": 0.0}, {"member": "NbI5", "note": "NbI4 leaves as fast as its vapour pressure in the model allows at 75 to 125 °C in rev-vdW-DF2; 75 °C in r²SCAN+rVV10; 125 to 200 °C in optB88-vdW. That rate is an upper bound, and the pressure can be several powers of ten off, so any etching, onset or end of growth there is unsure. In rev-vdW-DF2 NbI5's dose is over 10,000 times its vapour pressure at 50 to 75 °C, so it would probably just condense there. The model doesn't let it, so any growth there may be false. In rev-vdW-DF2 at 175 to 400 °C a dose converts or removes nearly all of the main solid in the one layer within reach, so with a deeper reach it might go on. Near or below the simulated amounts of I*, DFT's layers rebuild the face or react, so their saturation is unsure, and a real face may go on reacting.", "rev-vdW-DF2": 0.0, "r²SCAN+rVV10": 0.0, "optB88-vdW": 0.0, "RPBE": 0.0}], "agreement": {"margin": 25.0, "all methods but RPBE": {"on_each_member's_sign": {"agree": 0, "disagree": 0, "too_close_to_tell": 9}, "on_each_pair's_order": {"agree": 0, "disagree": 0, "too_close_to_tell": 36}}, "all methods": {"on_each_member's_sign": {"agree": 0, "disagree": 0, "too_close_to_tell": 9}, "on_each_pair's_order": {"agree": 0, "disagree": 0, "too_close_to_tell": 36}}, "r²SCAN+rVV10 against rev-vdW-DF2": {"on_each_member's_sign": {"agree": 0, "disagree": 0, "too_close_to_tell": 9}, "on_each_pair's_order": {"agree": 0, "disagree": 0, "too_close_to_tell": 36}, "mean_difference": 0.0, "mean_absolute_difference_as_percent_of_the_mean_size": null, "mean_absolute_difference_in_changes_between_members_as_percent_of_their_mean_size": null}, "optB88-vdW against rev-vdW-DF2": {"on_each_member's_sign": {"agree": 0, "disagree": 0, "too_close_to_tell": 9}, "on_each_pair's_order": {"agree": 0, "disagree": 0, "too_close_to_tell": 36}, "mean_difference": 0.0, "mean_absolute_difference_as_percent_of_the_mean_size": null, "mean_absolute_difference_in_changes_between_members_as_percent_of_their_mean_size": null}, "RPBE against rev-vdW-DF2": {"on_each_member's_sign": {"agree": 0, "disagree": 0, "too_close_to_tell": 9}, "on_each_pair's_order": {"agree": 0, "disagree": 0, "too_close_to_tell": 36}, "mean_difference": 0.0, "mean_absolute_difference_as_percent_of_the_mean_size": null, "mean_absolute_difference_in_changes_between_members_as_percent_of_their_mean_size": null}}}]}